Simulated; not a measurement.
{"material": "amorphous Sr₄₈Si₃₅Mg₁₇ oxide", "family": "silicate, aluminate and oxynitride glasses", "design": {"Al": 0, "Mg": 17, "Sr": 48, "La": 0, "Y": 0, "Sc": 0, "Ta": 0, "Ti": 0, "nitrogen": 0}, "nominal_atomic_percent": {"Sr": 20.43, "Si": 14.89, "Mg": 7.23, "O": 57.45}, "method": "One small cell of this glass, which a learned potential quenched from the melt. r²SCAN in the DFT code relaxed the atoms without spin, in a cell whose volume the potential had set, and HSE06 was run on the result. A gap lies between a cell's highest filled and lowest empty levels at Γ, so tail and defect states count. The formation energy is from the elements' crystals and O₂ and N₂ molecules, with no correction. The quench is many orders of magnitude faster than any real melt's, and the glass has no hydrogen or pores, so a deposited film may be denser or lighter. This composition may crystallise or unmix when it is really melted.", "check_against_measurements": "None of these values has been checked against measurements.", "atoms_in_the_cell": {"Mg": 6, "O": 46, "Si": 12, "Sr": 16}, "shows_crystalline_order": false, "formation_energy_ev_per_atom": -3.126, "r2scan_gap_ev": 4.127, "hse06_gap_ev": 5.17, "relaxation": {"converged": true, "steps": 5, "energy_change_ev": -0.096, "largest_force_left_ev_per_angstrom": 0.046}, "structure_from_the_learned_potential": {"cubic_cell_side_angstrom": 10.617, "positions_angstrom": {"Mg": [[6.759, 5.866, 3.154], [5.605, 10.58, 5.618], [10.541, 8.6, 8.306], [7.382, 8.513, 0.078], [4.771, 9.707, 0.012], [7.847, 4.888, 0.646]], "O": [[6.013, 8.982, 1.359], [9.778, 6.757, 8.124], [0.985, 8.384, 9.983], [3.412, 5.41, 5.229], [7.846, 6.661, 10.116], [3.711, 8.182, 10.14], [5.218, 6.83, 6.657], [8.752, 0.104, 3.257], [8.605, 5.498, 2.33], [8.914, 5.366, 4.959], [3.505, 0.584, 8.549], [10.436, 0.601, 1.324], [2.157, 2.543, 0.747], [8.919, 9.153, 0.903], [1.513, 9.676, 7.546], [10.059, 2.276, 6.192], [1.645, 7.722, 4.448], [10.524, 8.761, 2.761], [9.398, 4.685, 9.943], [8.975, 9.802, 8.389], [4.514, 4.08, 10.107], [9.896, 8.306, 5.471], [0.431, 1.974, 8.752], [7.601, 5.239, 7.912], [5.954, 1.828, 5.286], [6.418, 9.583, 9.357], [2.771, 1.768, 3.24], [4.957, 4.196, 7.032], [6.859, 3.089, 0.401], [5.904, 5.217, 1.491], [3.689, 10.246, 6.051], [0.341, 4.623, 3.445], [7.359, 1.243, 8.271], [2.485, 6.54, 8.566], [8.653, 3.149, 3.533], [6.047, 5.101, 4.785], [1.274, 3.958, 7.237], [6.906, 7.72, 3.599], [5.57, 10.067, 3.737], [4.298, 7.892, 3.07], [1.964, 6.302, 0.552], [3.7, 0.411, 1.13], [4.655, 2.842, 1.87], [0.799, 10.305, 4.555], [6.98, 9.708, 6.693], [1.992, 1.563, 6.604]], "Si": [[0.38, 8.749, 4.366], [4.909, 5.402, 5.914], [9.325, 4.641, 3.554], [5.428, 3.825, 0.794], [5.748, 8.637, 2.936], [3.273, 1.903, 1.693], [0.694, 2.46, 7.215], [8.717, 5.816, 8.926], [9.597, 10.017, 2.065], [2.658, 0.171, 7.22], [2.303, 7.392, 9.963], [7.396, 10.217, 8.205]], "Sr": [[0.485, 5.753, 5.92], [5.239, 6.184, 8.997], [5.22, 2.329, 8.559], [7.621, 3.504, 6.066], [9.211, 0.054, 5.808], [2.858, 6.072, 2.894], [6.779, 1.528, 2.995], [1.596, 0.251, 10.195], [9.0, 1.87, 10.001], [3.715, 2.829, 5.227], [10.206, 7.016, 1.008], [3.044, 9.933, 3.525], [0.276, 1.98, 3.41], [7.635, 7.264, 5.951], [3.068, 7.824, 6.516], [1.744, 4.263, 9.655]]}}, "structure_relaxed_by_dft": {"cubic_cell_side_angstrom": 10.617, "positions_angstrom": {"Mg": [[6.758, 5.836, 3.169], [5.588, 10.553, 5.614], [10.534, 8.61, 8.289], [7.384, 8.525, 0.104], [4.778, 9.665, 0.053], [7.859, 4.909, 0.661]], "O": [[6.0, 8.906, 1.383], [9.772, 6.76, 8.132], [0.977, 8.394, 9.961], [3.409, 5.403, 5.228], [7.835, 6.673, 10.112], [3.688, 8.207, 10.105], [5.24, 6.805, 6.642], [8.777, 0.118, 3.278], [8.64, 5.524, 2.327], [8.911, 5.37, 4.96], [3.448, 0.681, 8.469], [10.533, 0.556, 1.39], [2.217, 2.552, 0.707], [8.917, 9.177, 0.924], [1.518, 9.662, 7.536], [10.0, 2.326, 6.218], [1.623, 7.726, 4.502], [10.514, 8.732, 2.804], [9.391, 4.686, 9.932], [8.964, 9.786, 8.386], [4.552, 4.068, 10.093], [9.891, 8.326, 5.53], [0.435, 1.973, 8.729], [7.598, 5.233, 7.916], [5.953, 1.806, 5.323], [6.42, 9.64, 9.401], [2.794, 1.776, 3.212], [4.942, 4.189, 7.026], [6.905, 3.088, 0.353], [5.95, 5.178, 1.483], [3.658, 10.255, 6.017], [0.362, 4.655, 3.464], [7.388, 1.257, 8.264], [2.463, 6.548, 8.545], [8.678, 3.173, 3.5], [6.019, 5.028, 4.771], [1.293, 3.951, 7.217], [6.869, 7.686, 3.634], [5.563, 10.039, 3.736], [4.254, 7.876, 3.09], [1.968, 6.322, 0.54], [3.714, 0.401, 1.108], [4.717, 2.8, 1.838], [0.775, 10.314, 4.58], [6.948, 9.711, 6.73], [1.904, 1.538, 6.513]], "Si": [[0.364, 8.758, 4.414], [4.904, 5.385, 5.901], [9.348, 4.666, 3.554], [5.473, 3.801, 0.769], [5.713, 8.593, 2.964], [3.304, 1.897, 1.671], [0.67, 2.472, 7.194], [8.709, 5.823, 8.923], [9.621, 10.012, 2.098], [2.613, 0.185, 7.165], [2.293, 7.401, 9.939], [7.399, 10.231, 8.224]], "Sr": [[0.466, 5.772, 5.966], [5.254, 6.162, 8.989], [5.236, 2.315, 8.524], [7.615, 3.497, 6.064], [9.198, 0.074, 5.845], [2.748, 6.071, 2.933], [6.79, 1.517, 3.027], [1.617, 0.263, 10.165], [9.006, 1.968, 9.954], [3.707, 2.803, 5.251], [10.223, 7.048, 0.999], [3.016, 9.936, 3.507], [0.281, 1.969, 3.45], [7.655, 7.279, 5.971], [3.103, 7.834, 6.508], [1.798, 4.264, 9.626]]}}, "run_times": ["a learned potential's quench at 7 K/ps in LAMMPS, 4 melts to a run, 4 runs (399 to 402 atoms): 3,370 to 3,749 s each on 4 vCPUs (AMD EPYC).", "a learned potential's quench of 6 small cells in LAMMPS (80 atoms): 301 s on 4 vCPUs (AMD EPYC).", "r²SCAN relaxation, 6 runs (78 to 82 atoms): 27 to 113 s each on 16 vCPUs (Intel Xeon).", "r²SCAN single point, 6 runs (78 to 82 atoms): 10 to 18 s each on 16 vCPUs (Intel Xeon).", "HSE06 single point, 6 runs (78 to 82 atoms): 30 to 57 s each on 16 vCPUs (Intel Xeon)."]}